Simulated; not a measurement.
{"material": "F-43m InP(110) on F-43m CdTe(110)", "family": "junctions of semiconductors and insulators", "design": {"substrate": "CdTe", "film": "InP", "fit": 1}, "method": "One abrupt interface between two stoichiometric slabs in vacuum, at 0 K, with the film strained to the substrate. Indices are on the axes of each space group's standard setting. Each crystal was relaxed beforehand in r²SCAN+rVV10 in VASP. The learned potential PET-MAD ranked its faces and endings, and with D3 chose the arrangement, and but for magnetic metals and some other magnets set the film's thinning and inner displacements and each slab's far face, which DFT holds as they are. r²SCAN+rVV10 in our DFT code (PAW, 480 eV, dipole correction) relaxed up to 6 Å on each side of the interface, and the same atoms of each slab alone, for up to three pairs of endings. The values are those of the pair with the highest work of separation less the cost of its two cuts, which is the potential's less what the bare slabs gain in DFT. Band edges are those of the unstrained bulk crystals in HSE06, plus any spin–orbit shift from r²SCAN in VASP, lined up by the atoms' potentials in each slab's middle, and followed to the interface along any field there.", "check_against_measurements": {"summary": "The valence offsets were compared with published measurements on 103 pairs, whatever face was measured, and the conduction offsets on 40, many of them derived from measured gaps. They were 0.91 and 0.93 eV off (root mean square). Half of the valence offsets were within 0.38 eV, but 19 missed by over 1 eV, and the worst by 3.9 eV. Sorted afterwards, those with a face that is said to be made neutral by a partly filled plane, or with a warning of a field, did no better than predicting no change, and those with a gap of over 6 eV were about 1.2 eV off. The work and the dipole are unchecked. About a fifth of the library was added after this comparison: most of its magnets, ordered alloys and semimetals, every crystal of over 24 atoms, and those with Pr, Nd or a noble gas.", "properties": {"valence offset": {"bar": "missed, with a mean error in a change of 0.92 eV, against a bar of 0.35 and 1.76 for predicting no change", "least_change_taken_as_resolved": "0.95 eV"}, "conduction offset": {"bar": "missed, with a mean error in a change of 0.70 eV, against a bar of 0.35 and 1.42 for predicting no change", "least_change_taken_as_resolved": "0.95 eV"}}}, "known_limit": "Our DFT code often warns that a k-mesh, which is shifted off Γ, lacks the crystal's symmetry. For 107 bulk crystals with that warning, the HSE06 gaps were within 0.1 eV of VASP's. Its effect on the slabs is untested.", "warnings": ["Nothing tests how far the two crystals would react in time, or whether this interface could be grown. Other faces, endings or oxygen contents can give very different values."], "caution": "Some of these results are doubtful; see the notes after them.", "substrate": {"formula": "CdTe", "space_group": "F-43m", "lattice_lengths_A": [6.527, 6.527, 6.527], "face": "(110)", "cells_in_the_ending": 1, "outer_planes_before_relaxing": "CdTe, CdTe at 2.3 Å", "on_the_relaxed_bare_face": "each element's outermost atom lies at a depth of 0.0 Å for Te and 0.8 Å for Cd", "hse06_gap_eV": 1.29, "r2scan_rvv10_gap_without_spin_orbit_coupling_eV": 1.17, "spin_orbit_coupling_included": true, "bare_ionisation_energy_eV": 5.45, "bare_electron_affinity_eV": 4.16}, "film": {"formula": "InP", "space_group": "F-43m", "lattice_lengths_A": [5.886, 5.886, 5.886], "face": "(110)", "cells_in_the_ending": 1, "outer_planes_before_relaxing": "InP, InP at 2.1 Å", "on_the_relaxed_bare_face": "each element's outermost atom lies at a depth of 0.0 Å for P and 0.7 Å for In", "note": "The lattice lengths are the unstrained crystal's, and the bare levels the strained film's.", "hse06_gap_eV": 1.38, "r2scan_rvv10_gap_without_spin_orbit_coupling_eV": 1.06, "spin_orbit_coupling_included": true, "bare_ionisation_energy_eV": 5.5, "bare_electron_affinity_eV": 4.12}, "fit": "4 cells of InP(110) on 3 of CdTe(110), with [1-10] along [1-1-2], in 90.4 Å² and 148 atoms; the film is strained by −4.0% and −4.0% in the plane and +3.4% along its normal", "values": {"valence_offset_eV": 0.11, "conduction_offset_eV": 0.2, "work_of_separation_J_per_m2": 0.5, "shortest_distance_across_A": 2.49, "interface_dipole_eV": 0.16, "alignment": "between types I and II, as the two valence edges are nearly level"}, "standard_errors": {}, "definitions": {"valence_offset_eV": "The film's valence edge less the substrate's.", "conduction_offset_eV": "The film's conduction edge less the substrate's.", "work_of_separation_J_per_m2": "The energy to part the interface into two relaxed slabs, with the film still strained.", "shortest_distance_across_A": "The shortest distance between an atom of the substrate and one of the film.", "interface_dipole_eV": "How far joining raises the film's levels against the substrate's, from where a common vacuum level puts them."}, "search": ["the learned potential PET-MAD, with D3's dispersion, relaxed 32 placings, and has a work of separation of 0.44 J/m² for this one", "CdTe ends, before relaxing and in one cell of its face, in CdTe, CdTe at 2.3 Å", "InP ends, before relaxing and in one cell of its face, in InP, InP at 2.1 Å"], "other_endings": [], "bonding": "shortest distance across 2.49 Å (P–Te, the film's atom first); contacts within 1.17 times their covalent radii and 0.7 Å of both atoms' shortest: P–Te 1.1 per nm² at 2.49 Å, P–Cd 3.3 per nm² at 2.53–2.69 Å, In–Cd 1.1 per nm² at 2.71 Å, In–Te 2.2 per nm² at 2.84–2.88 Å", "structure": {"cell_A": [[4.615, 6.527, 0.0], [-9.23, 6.527, 0.0], [0.0, 0.0, 60.48]], "symbols": "Cd Te Cd Te Cd Te Cd Te Cd Te Cd Te Cd Te Cd Te Cd Te Cd Te Cd Te Cd Te Cd Te Cd Te Cd Te Cd Te Cd Te Cd Te Cd Te Cd Te Cd Te Cd Te Cd Te Cd Te Cd Te Cd Te Cd Te Cd Te Cd Te Cd Te In P In P In P In P In P In P In P In P In P In P In P In P In P In P In P In P In P In P In P In P In P In P In P In P In P In P In P In P In P In P In P In P In P In P In P In P In P In P In P In P In P In P In P In P", "substrate_atoms": 60, "positions_from_the_learned_potential_A": [[-2.31, 10.26, 8.54], [-4.62, 11.57, 7.74], [-4.62, 6.46, 10.16], [-2.31, 8.11, 10.28], [-2.31, 9.79, 12.55], [-4.62, 11.42, 12.55], [-4.62, 13.05, 14.85], [-2.31, 8.16, 14.85], [-2.31, 9.79, 17.16], [-4.62, 11.42, 17.16], [-4.62, 6.53, 19.47], [-2.31, 8.16, 19.47], [-2.31, 9.79, 21.78], [-4.62, 11.42, 21.78], [-4.62, 6.53, 24.08], [-2.31, 8.16, 24.08], [-2.12, 9.92, 26.23], [-4.57, 11.3, 26.35], [-4.8, 7.39, 28.57], [-2.02, 8.02, 28.37], [2.3, 3.73, 8.54], [-0.0, 5.04, 7.74], [-4.62, 12.99, 10.16], [-6.93, 8.11, 10.28], [2.31, 3.26, 12.55], [0.0, 4.9, 12.55], [0.0, 6.53, 14.85], [-6.92, 8.16, 14.85], [2.31, 3.26, 17.16], [0.0, 4.9, 17.16], [0.0, 0.0, 19.47], [-6.92, 8.16, 19.47], [-6.92, 9.79, 21.78], [0.0, 4.9, 21.78], [0.0, 0.0, 24.08], [-6.92, 8.16, 24.08], [2.29, 3.31, 26.29], [-0.03, 4.85, 26.3], [-4.12, 12.04, 29.04], [-7.5, 8.09, 28.47], [-2.31, 3.73, 8.54], [-4.62, 5.04, 7.74], [-0.0, 6.46, 10.16], [2.3, 8.11, 10.28], [-2.31, 3.26, 12.55], [-4.62, 4.9, 12.55], [-4.62, 6.53, 14.85], [2.31, 8.16, 14.85], [-2.31, 3.26, 17.16], [-4.62, 4.9, 17.16], [0.0, 6.53, 19.47], [2.31, 8.16, 19.47], [-2.31, 3.26, 21.78], [-4.62, 4.9, 21.78], [0.0, 6.53, 24.08], [2.31, 8.16, 24.08], [-2.43, 3.4, 26.36], [-4.62, 5.17, 26.58], [0.06, 6.15, 28.75], [2.18, 8.06, 28.55], [-2.14, 9.16, 52.06], [-2.04, 1.75, 52.74], [-2.95, 2.39, 50.42], [-0.71, 8.15, 50.29], [-1.82, 8.93, 48.15], [-1.89, 1.64, 48.21], [-2.96, 2.39, 46.04], [-0.71, 8.15, 46.04], [-1.8, 8.92, 43.89], [-1.87, 1.62, 43.89], [-2.96, 2.39, 41.74], [-0.71, 8.15, 41.74], [-1.8, 8.92, 39.59], [-1.87, 1.62, 39.59], [-2.96, 2.39, 37.44], [-0.71, 8.15, 37.44], [-1.76, 8.93, 35.26], [-1.94, 1.66, 35.24], [-2.95, 2.37, 32.98], [-0.72, 8.18, 33.05], [-2.04, 9.0, 31.05], [-1.68, 1.51, 30.94], [2.47, 5.9, 52.06], [-6.65, 5.01, 52.74], [-7.57, 5.66, 50.42], [-5.33, 11.42, 50.29], [2.79, 5.67, 48.15], [-6.51, 4.9, 48.21], [-7.57, 5.65, 46.04], [-5.33, 11.41, 46.04], [2.81, 5.65, 43.89], [-6.48, 4.89, 43.89], [-7.57, 5.65, 41.74], [-5.33, 11.41, 41.74], [2.81, 5.65, 39.59], [-6.48, 4.89, 39.59], [-7.57, 5.65, 37.44], [-5.33, 11.41, 37.44], [2.78, 5.7, 35.34], [-6.47, 4.9, 35.27], [-7.6, 5.62, 33.1], [-5.36, 11.42, 33.25], [3.12, 5.43, 30.89], [-6.62, 4.96, 30.81], [-4.45, 5.9, 52.06], [0.27, 5.01, 52.74], [-0.65, 5.66, 50.42], [-3.02, 4.89, 50.29], [-4.13, 5.67, 48.15], [0.41, 4.9, 48.21], [-0.65, 5.65, 46.04], [-3.02, 4.89, 46.04], [-4.11, 5.65, 43.89], [0.44, 4.89, 43.89], [-0.65, 5.65, 41.74], [-3.02, 4.89, 41.74], [-4.11, 5.65, 39.59], [0.44, 4.89, 39.59], [-0.65, 5.65, 37.44], [-3.02, 4.89, 37.44], [-4.08, 5.63, 35.3], [0.42, 4.9, 35.28], [-0.52, 5.68, 33.05], [-2.91, 4.86, 33.17], [-4.45, 5.89, 31.54], [0.6, 5.0, 30.9], [0.17, 2.64, 52.06], [-4.35, 8.27, 52.74], [-5.26, 8.92, 50.42], [-7.64, 8.15, 50.29], [0.49, 2.41, 48.15], [-4.2, 8.17, 48.21], [-5.26, 8.92, 46.04], [-7.64, 8.15, 46.04], [0.5, 2.39, 43.89], [-4.18, 8.15, 43.89], [-5.26, 8.92, 41.74], [-7.64, 8.15, 41.74], [0.5, 2.39, 39.59], [-4.18, 8.15, 39.59], [-5.26, 8.92, 37.44], [-7.64, 8.15, 37.44], [0.45, 2.4, 35.3], [-4.13, 8.12, 35.34], [-5.38, 8.95, 33.33], [-7.73, 8.13, 33.16], [0.64, 2.51, 30.93], [-4.44, 8.31, 31.08]], "relaxed_positions_A": [[-2.31, 10.26, 8.54], [-4.62, 11.57, 7.74], [-4.62, 6.46, 10.16], [-2.31, 8.11, 10.28], [-2.31, 9.79, 12.55], [-4.62, 11.42, 12.55], [-4.62, 13.05, 14.85], [-2.31, 8.16, 14.85], [-2.31, 9.79, 17.16], [-4.62, 11.42, 17.16], [-4.62, 6.53, 19.47], [-2.31, 8.16, 19.47], [-2.31, 9.79, 21.78], [-4.62, 11.42, 21.78], [-4.62, 6.53, 24.08], [-2.31, 8.16, 24.08], [-2.1, 9.95, 26.22], [-4.55, 11.32, 26.34], [-4.94, 7.34, 28.55], [-2.17, 8.0, 28.28], [2.3, 3.73, 8.54], [-0.0, 5.04, 7.74], [-4.62, 12.99, 10.16], [-6.93, 8.11, 10.28], [2.31, 3.26, 12.55], [0.0, 4.9, 12.55], [0.0, 6.53, 14.85], [-6.92, 8.16, 14.85], [2.31, 3.26, 17.16], [0.0, 4.9, 17.16], [0.0, 0.0, 19.47], [-6.92, 8.16, 19.47], [-6.92, 9.79, 21.78], [0.0, 4.9, 21.78], [0.0, 0.0, 24.08], [-6.92, 8.16, 24.08], [2.33, 3.31, 26.32], [0.04, 4.89, 26.34], [-4.08, 11.89, 29.1], [-7.64, 8.05, 28.41], [-2.31, 3.73, 8.54], [-4.62, 5.04, 7.74], [-0.0, 6.46, 10.16], [2.3, 8.11, 10.28], [-2.31, 3.26, 12.55], [-4.62, 4.9, 12.55], [-4.62, 6.53, 14.85], [2.31, 8.16, 14.85], [-2.31, 3.26, 17.16], [-4.62, 4.9, 17.16], [0.0, 6.53, 19.47], [2.31, 8.16, 19.47], [-2.31, 3.26, 21.78], [-4.62, 4.9, 21.78], [0.0, 6.53, 24.08], [2.31, 8.16, 24.08], [-2.3, 3.28, 26.46], [-4.56, 5.11, 26.55], [0.1, 6.37, 28.73], [1.48, 8.93, 29.15], [-2.14, 9.14, 52.04], [-2.03, 1.72, 52.72], [-2.95, 2.37, 50.4], [-0.71, 8.13, 50.27], [-1.82, 8.91, 48.13], [-1.89, 1.62, 48.19], [-2.95, 2.37, 46.02], [-0.71, 8.12, 46.02], [-1.8, 8.89, 43.87], [-1.86, 1.6, 43.87], [-2.95, 2.37, 41.72], [-0.71, 8.12, 41.72], [-1.8, 8.89, 39.57], [-1.86, 1.6, 39.57], [-2.95, 2.37, 37.42], [-0.71, 8.12, 37.42], [-1.76, 8.91, 35.23], [-1.9, 1.59, 35.27], [-2.9, 2.32, 33.06], [-0.7, 8.17, 33.02], [-2.06, 8.93, 31.0], [-1.68, 1.53, 30.98], [2.48, 5.87, 52.04], [-6.65, 4.99, 52.72], [-7.56, 5.63, 50.4], [-5.33, 11.39, 50.27], [2.8, 5.64, 48.13], [-6.5, 4.88, 48.19], [-7.57, 5.63, 46.02], [-5.33, 11.39, 46.02], [2.82, 5.63, 43.87], [-6.48, 4.86, 43.87], [-7.57, 5.63, 41.72], [-5.33, 11.39, 41.72], [2.82, 5.63, 39.57], [-6.48, 4.86, 39.57], [-7.57, 5.63, 37.42], [-5.33, 11.39, 37.42], [2.81, 5.63, 35.29], [-6.48, 4.89, 35.23], [-7.61, 5.59, 33.04], [-5.37, 11.38, 33.15], [3.04, 5.46, 30.8], [-6.63, 4.89, 30.77], [-4.44, 5.87, 52.04], [0.27, 4.99, 52.72], [-0.64, 5.63, 50.4], [-3.02, 4.86, 50.27], [-4.12, 5.64, 48.13], [0.42, 4.88, 48.19], [-0.64, 5.63, 46.02], [-3.02, 4.86, 46.02], [-4.11, 5.63, 43.87], [0.44, 4.86, 43.87], [-0.64, 5.63, 41.72], [-3.02, 4.86, 41.72], [-4.11, 5.63, 39.57], [0.44, 4.86, 39.57], [-0.64, 5.63, 37.42], [-3.02, 4.86, 37.42], [-4.09, 5.62, 35.28], [0.43, 4.87, 35.25], [-0.52, 5.68, 33.03], [-2.9, 4.82, 33.18], [-4.4, 5.73, 31.46], [0.54, 5.03, 30.83], [0.17, 2.61, 52.04], [-4.34, 8.25, 52.72], [-5.26, 8.89, 50.4], [-7.63, 8.13, 50.27], [0.49, 2.38, 48.13], [-4.2, 8.14, 48.19], [-5.26, 8.89, 46.02], [-7.63, 8.12, 46.02], [0.51, 2.37, 43.87], [-4.17, 8.12, 43.87], [-5.26, 8.89, 41.72], [-7.63, 8.12, 41.72], [0.51, 2.37, 39.57], [-4.17, 8.12, 39.57], [-5.26, 8.89, 37.42], [-7.63, 8.12, 37.42], [0.47, 2.37, 35.27], [-4.14, 8.12, 35.29], [-5.38, 8.89, 33.25], [-7.75, 8.11, 33.09], [0.63, 2.55, 30.87], [-4.44, 8.16, 31.03]], "largest_force_eV_per_A": 0.013}, "notes_on_the_results": {"warnings": ["The joined cell has rearranged, moving an atom of Cd in CdTe by 1.3 Å, and another search could end elsewhere."]}, "run_times": ["structure search with the learned potential PET-MAD and D3 (148 atoms): 209 s on 16 vCPUs (Intel Xeon).", "r²SCAN+rVV10 potentials and edges of a bulk crystal in our DFT code, 2 runs (2 atoms): 4 to 13 s each on 16 vCPUs (AMD EPYC, Intel Xeon).", "HSE06 band edges of a bulk crystal in our DFT code, 2 runs (2 atoms): 9 to 19 s each on 16 vCPUs (AMD EPYC, Intel Xeon).", "r²SCAN+rVV10 relaxation of a slab in our DFT code, 3 runs (60 to 148 atoms): 39 to 528 s each on 16 vCPUs (AMD EPYC, Intel Xeon).", "r²SCAN+rVV10 single point of a slab in our DFT code, 3 runs (60 to 148 atoms): 72 to 368 s each on 16 vCPUs (AMD EPYC)."]}